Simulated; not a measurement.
{"material": "amorphous Si₆₆Mg₁₈La₁₆ oxide", "family": "silicate, aluminate and oxynitride glasses", "design": {"Al": 0, "Mg": 18, "Sr": 0, "La": 16, "Y": 0, "Sc": 0, "Ta": 0, "Ti": 0, "nitrogen": 0}, "nominal_atomic_percent": {"Si": 24.09, "Mg": 6.57, "La": 5.84, "O": 63.5}, "method": "One small cell of this glass, which a learned potential quenched from the melt. r²SCAN in the DFT code relaxed the atoms without spin, in a cell whose volume the potential had set, and HSE06 was run on the result. A gap lies between a cell's highest filled and lowest empty levels at Γ, so tail and defect states count. The formation energy is from the elements' crystals and O₂ and N₂ molecules, with no correction. The quench is many orders of magnitude faster than any real melt's, and the glass has no hydrogen or pores, so a deposited film may be denser or lighter. This composition may crystallise or unmix when it is really melted.", "check_against_measurements": "None of these values has been checked against measurements.", "atoms_in_the_cell": {"La": 4, "Mg": 5, "O": 49, "Si": 19}, "shows_crystalline_order": false, "formation_energy_ev_per_atom": -3.051, "r2scan_gap_ev": 4.602, "hse06_gap_ev": 6.017, "relaxation": {"converged": true, "steps": 8, "energy_change_ev": -0.104, "largest_force_left_ev_per_angstrom": 0.025}, "structure_from_the_learned_potential": {"cubic_cell_side_angstrom": 10.31, "positions_angstrom": {"La": [[9.25, 3.901, 7.443], [4.846, 0.362, 1.139], [7.515, 6.346, 0.301], [8.862, 5.407, 3.633]], "Mg": [[8.131, 9.875, 10.05], [6.958, 0.916, 3.863], [2.423, 3.113, 9.768], [8.636, 0.729, 6.616], [0.469, 9.203, 1.223]], "O": [[6.123, 8.374, 10.006], [1.576, 6.414, 9.819], [5.059, 4.44, 6.744], [2.075, 3.386, 3.225], [5.891, 8.138, 4.899], [1.164, 5.753, 3.276], [7.333, 4.165, 5.253], [3.077, 2.112, 1.141], [1.32, 4.359, 0.869], [9.068, 2.783, 2.099], [9.58, 8.326, 10.022], [8.883, 0.973, 3.957], [3.492, 5.324, 2.067], [5.685, 8.701, 7.388], [3.388, 1.152, 3.589], [3.907, 7.288, 8.789], [6.552, 0.735, 9.806], [6.29, 5.352, 8.931], [7.269, 4.636, 1.978], [5.021, 5.015, 4.211], [4.435, 0.004, 5.685], [1.006, 7.591, 5.187], [9.57, 5.129, 9.353], [5.298, 2.878, 8.89], [6.21, 9.63, 2.791], [5.399, 7.083, 2.504], [6.472, 2.01, 2.184], [10.07, 5.416, 5.865], [5.171, 2.475, 5.017], [4.018, 9.8, 9.078], [1.281, 8.332, 2.666], [7.019, 0.068, 5.7], [9.926, 7.482, 7.434], [3.281, 7.038, 4.03], [7.575, 3.067, 10.248], [2.189, 1.258, 8.573], [1.315, 3.478, 8.056], [1.987, 6.242, 7.244], [3.571, 4.776, 8.932], [9.213, 0.197, 1.334], [9.017, 9.901, 8.172], [0.894, 1.204, 2.578], [7.839, 7.401, 3.143], [0.062, 1.729, 6.703], [9.7, 6.062, 1.363], [2.695, 1.976, 6.082], [1.351, 9.107, 8.382], [7.666, 2.162, 7.783], [2.128, 9.945, 0.46]], "Si": [[3.897, 1.431, 5.143], [5.123, 4.434, 8.357], [2.332, 1.917, 2.574], [2.728, 6.204, 8.682], [2.382, 10.058, 9.211], [5.78, 9.395, 5.935], [9.561, 1.246, 2.54], [7.52, 3.087, 1.58], [6.775, 2.173, 9.125], [1.692, 7.296, 3.744], [10.053, 8.705, 8.495], [5.012, 8.484, 8.83], [1.534, 2.083, 7.249], [6.411, 8.11, 3.349], [0.318, 5.553, 0.164], [0.622, 6.664, 6.449], [2.016, 4.714, 2.34], [5.729, 4.034, 5.31], [4.341, 6.098, 3.247]]}}, "structure_relaxed_by_dft": {"cubic_cell_side_angstrom": 10.31, "positions_angstrom": {"La": [[9.235, 3.894, 7.515], [4.908, 0.336, 1.088], [7.532, 6.44, 0.319], [8.831, 5.4, 3.647]], "Mg": [[8.258, 9.99, 9.984], [6.99, 0.901, 3.806], [2.423, 3.114, 9.806], [8.668, 0.738, 6.503], [0.463, 9.146, 1.243]], "O": [[6.003, 8.358, 10.03], [1.599, 6.416, 9.797], [5.148, 4.429, 6.794], [2.038, 3.371, 3.244], [5.903, 8.153, 4.905], [1.14, 5.752, 3.31], [7.342, 4.122, 5.206], [3.082, 2.095, 1.157], [1.301, 4.386, 0.909], [9.089, 2.783, 2.121], [9.571, 8.384, 9.974], [8.913, 0.963, 3.971], [3.473, 5.317, 2.138], [5.739, 8.746, 7.403], [3.381, 1.168, 3.616], [3.9, 7.273, 8.658], [6.572, 0.695, 9.756], [6.296, 5.351, 9.008], [7.312, 4.634, 1.897], [5.046, 5.028, 4.251], [4.414, 10.308, 5.693], [0.923, 7.58, 5.189], [9.561, 5.148, 9.413], [5.309, 2.873, 8.951], [6.203, 9.624, 2.771], [5.331, 7.103, 2.546], [6.523, 1.993, 2.129], [10.023, 5.379, 5.88], [5.159, 2.477, 5.035], [3.976, 9.789, 9.047], [1.349, 8.346, 2.695], [7.005, 0.099, 5.653], [9.901, 7.435, 7.452], [3.247, 7.0, 4.129], [7.667, 2.983, 10.193], [2.15, 1.253, 8.604], [1.325, 3.484, 8.121], [1.951, 6.189, 7.212], [3.577, 4.77, 8.933], [9.222, 0.195, 1.347], [9.047, 9.917, 8.079], [0.912, 1.169, 2.576], [7.792, 7.389, 3.08], [0.063, 1.791, 6.712], [9.756, 6.214, 1.374], [2.705, 2.005, 6.131], [1.342, 9.104, 8.317], [7.63, 2.157, 7.719], [2.081, 9.901, 0.431]], "Si": [[3.887, 1.44, 5.172], [5.146, 4.431, 8.409], [2.334, 1.911, 2.59], [2.718, 6.185, 8.634], [2.343, 10.036, 9.196], [5.781, 9.42, 5.935], [9.585, 1.238, 2.551], [7.567, 3.079, 1.522], [6.788, 2.143, 9.084], [1.68, 7.295, 3.781], [10.053, 8.713, 8.441], [4.972, 8.487, 8.795], [1.53, 2.104, 7.286], [6.378, 8.11, 3.345], [0.337, 5.604, 0.191], [0.578, 6.626, 6.444], [1.993, 4.719, 2.386], [5.741, 4.019, 5.33], [4.313, 6.1, 3.311]]}}, "run_times": ["a learned potential's quench at 7 K/ps in LAMMPS, 4 melts to a run, 4 runs (400 atoms): 4,060 to 4,275 s each on 4 vCPUs (AMD EPYC).", "a learned potential's quench of 6 small cells in LAMMPS (77 atoms): 297 s on 4 vCPUs (AMD EPYC).", "r²SCAN relaxation, 6 runs (77 to 82 atoms): 37 to 108 s each on 16 vCPUs (AMD EPYC, Intel Xeon).", "r²SCAN single point, 6 runs (77 to 82 atoms): 7 to 16 s each on 16 vCPUs (Intel Xeon).", "HSE06 single point, 6 runs (77 to 82 atoms): 15 to 29 s each on 16 vCPUs (Intel Xeon)."]}